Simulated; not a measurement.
{"property": "how strain changes a point defect's energies", "host": "zinc-blende GaAs", "formula": "GaAs", "defect": "Si on a site of As paired with a vacancy of Ga", "symbol": "Si_As–v_Ga", "method": "Plane-wave PAW DFT, in a supercell of 256 sites with one k-point away from Γ, Gaussian smearing of 0.01 eV and no symmetry, at 0 K and without vibrations, dispersion or spin–orbit coupling. Each charge starts from its own lowest site, structure and spin, which a search of many sites, rebonded shapes and random moves had found in r²SCAN and HSE06, without strain and with an older build. Other low shapes or spins were tried again here, and any that came lower was taken. HSE06 relaxed the atoms to 0.005 eV/Å without strain, and to 0.01 at each strain of the series. DD-r²SCAN and r²SCAN each moved the atoms again, without strain. Each method has its own lattice and elastic constants, and its cutoff's middle is 390 eV in HSE06, 450 eV in DD-r²SCAN and 450 eV in r²SCAN. DD-r²SCAN is a dielectric-dependent global hybrid on r²SCAN, whose 8.6% of exact exchange is the inverse of r²SCAN's optical permittivity. G₀W₀ gives only the slope of the host's gap, on r²SCAN's orbitals and lattice and among 6×6×6 k-points, and warned that its gap or screening isn't converged. Each relaxed cell was searched for lower electronic states, with an open shell's net spin held. A strained one starts from the unstrained structure and magnetic order, so another form may come lower under strain. Dipoles come from the stress less the perfect supercell's, averaged over the defect's own symmetry. Charged formation energies have Kumagai and Oba's correction, with r²SCAN's static permittivity and its slope in the strain. Their dipoles take the band edge's own slope, in place of the program's estimated offset.", "known_error": "Against measurements, and as a share of their mean size, HSE06 missed the volumes of 12 dopants in Si, Ge, GaAs and diamond by 20% on average, the pressure shifts of 16 levels in Si, Ge, GaAs and InP by 19%, and the traceless dipoles of 6 defects in Si and diamond by 26%, with every clear sign right. Most of those levels' shifts are largely the band's own. No other host was checked, and so no oxide or nitride.", "definitions": "Strain and stress are positive in tension. The conventional cell's a lies along x and its b in the plane of x and y, and tensors are listed as xx, yy, zz, yz, xz and xy. The elastic dipole is minus the formation energy's slope in the strain, with the atoms' chemical potentials fixed. The relaxation volume is that energy's slope in the pressure, where 1 Å³ is 6.24 meV/GPa. It's the crystal's change of volume at a fixed number of sites. An atom's listed neighbours are only its nearest, and may leave out bonds that are over about a tenth longer. So these volumes and the series leave out the new site that a vacancy's atom may take elsewhere, which its formation volume and enthalpy would include. A charged defect's values depend on where its electrons go, and have the Fermi level tied to the valence band's top unless they name the conduction band. Where a strain splits either edge, dipoles and slopes take its mean, while the series takes the highest valence state and the lowest conduction one. Under biaxial strain the crystal is a film on the named plane with a free face, and under uniaxial stress a bar along the named direction with free sides, both by linear elasticity. Slopes are for the printed orientation under each equivalent plane or direction. The series takes at each sign the one that lowers the energy most, as if the defect could turn. Each charge is oriented and turned by itself, so the difference of two charges' printed slopes needn't be a level's.", "notes": ["At the charge -3: In the search this pair lay above its separated parts at every Fermi level, so it isn't bound, and would last only while they can't move.", "By the search it can also take the charge 0, at which it wasn't strained.", "At a biaxial strain of -2% in HSE06, the charge -2 may have changed its form, as an atom moved 0.69 Å and its energy is 16 meV lower than the stresses account for."], "host_crystal": {"space_group": "F-43m", "a_b_c_Å": {"HSE06": [5.684, 5.684, 5.684], "DD-r²SCAN": [5.658, 5.658, 5.658], "r²SCAN": [5.668, 5.668, 5.668]}, "volume_per_atom_Å3": {"HSE06": 22.95, "DD-r²SCAN": 22.64, "r²SCAN": 22.76}, "bulk_modulus_GPa": {"HSE06": 72, "DD-r²SCAN": 75, "r²SCAN": 72}, "elastic_constants_in_HSE06_GPa": {"C11": 117, "C12": 50, "C44": 60}, "band_gap_eV": {"HSE06": 1.28, "DD-r²SCAN": 1.4, "r²SCAN": 0.96}, "gap_under_pressure_meV_per_GPa": {"HSE06": 117.0, "DD-r²SCAN": 113.9, "r²SCAN": 110.7, "G₀W₀": 123.9}, "dipole_to_add_per_unit_charge_for_the_conduction_band_in_HSE06_eV": [8.4, 8.4, 8.4, 0.0, 0.0, 0.0]}, "states": [{"charge": -2, "net_spin_μB": 0, "structure_in_HSE06": {"point_group_within_0.04_Å": "3m", "in_words": "One Si has 3 Ga at 2.41 Å, and lies 0.15 Å from a site of As, which in the perfect crystal has 4 neighbours at a mean 2.46 Å. A site of Ga, which in the perfect crystal has 4 neighbours at a mean 2.46 Å, is empty, with 3 As at 2.17 to 2.18 Å and 1 Si at 2.61 Å from its middle.", "nearest_atoms_Å": ["Si 0.76 -0.76 0.76", "As -1.98 1.98 0.56", "As -1.98 -0.56 -1.98", "As 0.56 1.98 -1.98", "Ga -0.84 -2.03 2.03", "Ga 2.03 0.84 2.03", "Ga 2.03 -2.03 -0.84"]}, "Bader_charges_and_volumes_in_HSE06": "Si -0.12 e and 27.2 Å³; the perfect host's As -0.82 e and 29.4 Å³; the perfect host's Ga +0.82 e and 16.5 Å³", "elastic_dipole_eV": {"HSE06": [-6.1, -6.1, -6.1, 3.5, -3.5, 3.5], "DD-r²SCAN": [-6.2, -6.2, -6.2, 3.8, -3.8, 3.8], "r²SCAN": [-6.5, -6.5, -6.5, 3.8, -3.8, 3.8]}, "relaxation_volume_Å3": {"HSE06": -13.6, "DD-r²SCAN": -13.3, "r²SCAN": -14.5}, "relaxation_volume_with_the_Fermi_level_at_the_conduction_band_Å3": {"HSE06": -51.1, "DD-r²SCAN": -49.8, "r²SCAN": -49.9}, "slopes_of_the_formation_energy": {"meV_per_%_of_biaxial_strain": {"(0 0 1), (0 1 0), (1 0 0)": {"HSE06": 71, "DD-r²SCAN": 71, "r²SCAN": 75}}, "meV_per_%_of_strain_under_uniaxial_stress": {"[1 1 0], [1 0 -1], [0 1 1]": {"HSE06": -1, "DD-r²SCAN": -3, "r²SCAN": -2}, "[1 -1 0], [0 1 -1], [1 0 1]": {"HSE06": 70, "DD-r²SCAN": 74, "r²SCAN": 76}}}}, {"charge": -3, "net_spin_μB": 1, "structure_in_HSE06": {"point_group_within_0.04_Å": "3m", "in_words": "One Si has 3 Ga at 2.39 Å, and lies on a site of As, which in the perfect crystal has 4 neighbours at a mean 2.46 Å. A site of Ga, which in the perfect crystal has 4 neighbours at a mean 2.46 Å, is empty, with 3 As at 2.17 Å and 1 Si at 2.35 Å from its middle. The largest moments, in μB, are 0.52 on Si.", "nearest_atoms_Å": ["Si 0.68 -0.68 0.68", "As -1.91 1.91 0.61", "As -1.91 -0.61 -1.91", "As 0.61 1.91 -1.91", "Ga -0.67 -2.07 2.07", "Ga 2.07 0.67 2.07", "Ga 2.07 -2.07 -0.67"]}, "Bader_charges_and_volumes_in_HSE06": "Si -0.17 e and 26.5 Å³", "elastic_dipole_eV": {"HSE06": [-5.9, -5.9, -5.9, 2.0, -2.0, 2.0], "DD-r²SCAN": [-5.5, -5.5, -5.5, 2.0, -2.0, 2.0], "r²SCAN": [-5.8, -5.8, -5.8, 2.0, -2.0, 2.0]}, "relaxation_volume_Å3": {"HSE06": -13.0, "DD-r²SCAN": -11.8, "r²SCAN": -12.9}, "relaxation_volume_with_the_Fermi_level_at_the_conduction_band_Å3": {"HSE06": -69.3, "DD-r²SCAN": -66.6, "r²SCAN": -66.1}, "slopes_of_the_formation_energy": {"meV_per_%_of_biaxial_strain": {"(0 0 1), (0 1 0), (1 0 0)": {"HSE06": 67, "DD-r²SCAN": 63, "r²SCAN": 67}}, "meV_per_%_of_strain_under_uniaxial_stress": {"[1 1 0], [1 0 -1], [0 1 1]": {"HSE06": 13, "DD-r²SCAN": 11, "r²SCAN": 12}, "[1 -1 0], [0 1 -1], [1 0 1]": {"HSE06": 53, "DD-r²SCAN": 52, "r²SCAN": 53}}}}], "levels": [{"transition": "(-2/-3)", "above_the_valence_band_eV": {"HSE06": 1.15, "DD-r²SCAN": 1.09, "r²SCAN": 0.9}, "growth_of_its_distance_from_the_valence_band_meV_per_GPa": {"HSE06": 4, "DD-r²SCAN": 9, "r²SCAN": 10}, "growth_of_its_distance_from_the_conduction_band_meV_per_GPa": {"HSE06": 113, "DD-r²SCAN": 105, "r²SCAN": 101}}], "agreement_of_the_methods": "Each of the defect's volumes and slopes has 3 methods. Of the 11 that aren't close to zero, they agree on every sign, and their range is a median 8% of the largest size. They agree on the order of the charges' volumes.", "series_in_HSE06": {"hydrostatic_pressure": {"volume_change_%": [-1.5, 0.0, 1.5], "pressure_GPa": [1.12, 0.0, -1.04], "band_gap_eV": [1.413, 1.285, 1.158], "charge_-2": {"change_in_formation_energy_meV": [-105, 0, 79], "mean_distance_from_Si_to_its_3_nearest_Ga_Å": [2.404, 2.408, 2.415], "mean_distance_from_an_empty_site_of_Ga_to_its_neighbours_Å": [2.225, 2.285, 2.335]}, "charge_-3": {"change_in_formation_energy_meV": [-100, 0, 76], "mean_distance_from_Si_to_its_3_nearest_Ga_Å": [2.38, 2.386, 2.392], "mean_distance_from_an_empty_site_of_Ga_to_its_neighbours_Å": [2.174, 2.215, 2.259]}, "(-2/-3)_above_the_valence_band_eV": [1.159, 1.153, 1.15]}, "biaxial_strain_on_(0 0 1)_unless_another_is_named": {"strain_%": [-2.0, -1.0, 0.0, 1.0, 2.0], "stress_GPa": [-2.67, -1.29, 0.0, 1.2, 2.32], "volume_change_per_unit_strain": 1.15, "band_gap_eV": [1.392, 1.342, 1.285, 1.114, 0.947], "rise_of_the_valence_top_beyond_its_mean_slope_meV": [82, 39, 0, 72, 141], "what_spin–orbit_coupling_would_add_to_that_rise_meV": [1, 1, 0, -29, -48], "charge_-2": {"change_in_formation_energy_meV": [-466, -170, 0, -90, -202], "mean_distance_from_Si_to_its_3_nearest_Ga_Å": [2.446, 2.406, 2.408, 2.412, 2.419], "mean_distance_from_an_empty_site_of_Ga_to_its_neighbours_Å": [2.088, 2.235, 2.285, 2.324, 2.357]}, "charge_-3": {"change_in_formation_energy_meV": [-442, -199, 0, -161, -335], "mean_distance_from_Si_to_its_3_nearest_Ga_Å": [2.377, 2.381, 2.386, 2.39, 2.396], "mean_distance_from_an_empty_site_of_Ga_to_its_neighbours_Å": [2.151, 2.184, 2.215, 2.249, 2.283]}, "(-2/-3)_above_the_valence_band_eV": [1.178, 1.124, 1.153, 1.082, 1.02], "notes": ["At +2%, (-2/-3) lies in the conduction band, so the charge -3 isn't stable in the gap there, though the supercell holds it."]}, "uniaxial_stress_along_[1 1 0]_unless_another_is_named": {"strain_%": [-1.0, 0.0, 1.0], "stress_GPa": [-1.25, 0.0, 1.19], "volume_change_per_unit_strain": 0.56, "band_gap_eV": [1.27, 1.285, 1.2], "rise_of_the_valence_top_beyond_its_mean_slope_meV": [59, 0, 34], "what_spin–orbit_coupling_would_add_to_that_rise_meV": [-24, 0, -7], "charge_-2": {"direction": ["[1 -1 0]", null, "[1 1 0]"], "change_in_formation_energy_meV": [-206, 0, -72], "mean_distance_from_Si_to_its_3_nearest_Ga_Å": [2.412, 2.408, 2.414], "mean_distance_from_an_empty_site_of_Ga_to_its_neighbours_Å": [2.247, 2.285, 2.296]}, "charge_-3": {"direction": ["[1 -1 0]", null, "[1 1 0]"], "change_in_formation_energy_meV": [-240, 0, -93], "mean_distance_from_Si_to_its_3_nearest_Ga_Å": [2.386, 2.386, 2.391], "mean_distance_from_an_empty_site_of_Ga_to_its_neighbours_Å": [2.197, 2.215, 2.23]}, "(-2/-3)_above_the_valence_band_eV": [1.119, 1.153, 1.132]}}, "run_times": ["r²SCAN relaxation and search for lower states of the perfect supercell, in the DFT code (256 atoms): 281 s on 32 vCPUs (AMD EPYC).", "r²SCAN relaxation, in the DFT code, 2 runs (255 atoms): 496 to 631 s each on 16 vCPUs (AMD EPYC 9755, Intel Xeon).", "HSE06 relaxation and search for lower states of the perfect supercell, in the DFT code (256 atoms): 90 s on one H200.", "HSE06 relaxation and search for lower states, in the DFT code, 3 runs (255 atoms): 98 to 117 s each on one H100.", "HSE06 relaxations and searches for lower states under strain of the perfect supercell, in the DFT code, 4 runs (256 atoms): 169 to 311 s each on one H200.", "HSE06 relaxations and searches for lower states under strain, in the DFT code, 2 runs (255 atoms): 740 to 803 s each on one H100.", "r²SCAN relaxation, in the DFT code, 2 runs (255 atoms): 296 to 511 s each on 32 vCPUs (AMD EPYC, AMD EPYC 9755).", "DD-r²SCAN relaxation and search for lower states of the perfect supercell, in the DFT code (256 atoms): 122 s on one H200.", "DD-r²SCAN relaxation and search for lower states, in the DFT code, 2 runs (255 atoms): 126 to 148 s each on one H100.", "r²SCAN relaxation and search for lower states, in the DFT code, 2 runs (255 atoms): 929 to 1,155 s each on 32 vCPUs (AMD EPYC 9755, Intel Xeon)."]}